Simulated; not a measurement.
{"title": "Diffusion of Ti through Ta₂C, as an interstitial", "series": ["Guests in Ta₂C, between the sites", "Ti in conducting carbides, between the sites"], "method": "Plane-wave PAW DFT in our DFT code, in a neutral periodic cell of the ideal crystal, of fixed size, at 0 K, with no zero-point energy or spin–orbit coupling. The learned potential PET-OMat-S 1.0 proposed starting structures, and gives none of the values. r²SCAN relaxed them with quicker settings: a 2×2×2 k-mesh, a smearing of 0.2 eV, coarser grids, larger cores for a host's late metals, and plane waves that fade out around 390 eV. r²SCAN's energies are single points at those structures, on a 6×6×6 mesh (interpolated from a coarser one) with that cutoff at 390 eV and a search for lower electronic and magnetic states, and are extrapolated from a smearing of 0.1 eV to none. PBEsol, RPBE and optB86b-vdW gave single points on the coarse mesh, with spin only where r²SCAN has moments and with those structures stretched to each one's own lattice, and take r²SCAN's correction for the mesh. HSE06 did likewise at r²SCAN's lattice, for r²SCAN's lowest form and highest saddle alone, though a hybrid on so coarse a mesh is unreliable in a conductor. Tantalum has 13 valence electrons.", "search": "The potential found 20 forms and tried 97 paths between them. r²SCAN then made 38 relaxations, screened the saddles that could matter by single points, and made 21 climbing-image elastic bands, from bent starts. No saddle's vibrations were calculated. The search lets the guest push out a host atom that stays near, but adds no other defect to the ideal crystal. This is diffusion through the perfect lattice, while in a real film grain boundaries are often much faster.", "definitions": "The migration barrier is the highest saddle of the lowest path found on which the guest can travel without end, over the defect's lowest form. The highest saddle over the guest's own element is the solution energy plus the barrier. The guest comes from hexagonal close-packed Ti. The host's formation energy takes its carbon from diamond. A relaxation volume is by how much the defect would swell the crystal at a fixed shape (which the bulk modulus also assumes), and directions are on the conventional cell's three axes.", "known_errors": "Interstitials' barriers in compounds haven't been checked against measurements. In tests, a final mesh 1.6 times as dense moved 9 barriers by 0.01 eV on average (0.4% of their size, and 0.03 eV at most), and 21 vacancies' formation energies by 0.03 eV on average (1.4% of their size, and 0.13 eV at most). Cells of twice the size moved 14 barriers by 0.09 eV on average (3.0% of their size, and 0.39 eV at most), and 12 vacancies' formation energies by 0.07 eV on average (2.3% of their size, and 0.29 eV at most). VASP in our DFT code's place moved 7 barriers by 0.01 eV on average (0.3% of their size, and 0.02 eV at most), and 4 vacancies' formation energies by 0.01 eV on average (0.3% of their size, and 0.02 eV at most). The search can miss a lower path or form. Of 53 routes that a test searched again, twice as hard and with other potentials, 4 ended with a saddle or a resting form over 0.1 eV lower, and 2 with one that much higher, by up to 23% of the barrier. ", "doubts": ["Some of these results are doubtful; see the notes after them."], "host": {"name": "Ta₂C", "structure": "anti-CdI₂ type", "space_group": "P-3m1 (164)", "r²SCAN lattice constants, Å": [3.11, 3.11, 4.942], "r²SCAN bulk modulus, GPa": 270, "supercell": "108 sites, at least 11.85 Å from their images", "formation energy, eV per atom": {"r²SCAN": -0.73, "PBEsol": -0.67, "RPBE": -0.66, "optB86b-vdW": -0.66}, "r²SCAN mean Bader charges, e": {"Ta": 1.0, "C": -2.01}, "r²SCAN chemical potentials, in eV from the pure elements'": {"Ta-rich": {"Ta": 0.0, "C": -2.19}, "C-rich": {"Ta": -1.1, "C": 0.0}}}, "values": {"migration barrier, eV": {"r²SCAN": 2.26, "PBEsol": 2.23, "RPBE": 2.25, "optB86b-vdW": 2.24, "HSE06": 2.46}, "solution energy, eV": {"r²SCAN": 7.03, "PBEsol": 6.57, "RPBE": 6.75, "optB86b-vdW": 6.54}, "highest saddle over the guest's own element, eV": {"r²SCAN": 9.29, "PBEsol": 8.8, "RPBE": 9.0, "optB86b-vdW": 8.77}, "directions": "That barrier is for travel within the (0 0 1) plane or any equivalent.", "migration barrier in all three dimensions (an upper bound), eV": {"r²SCAN": 3.38, "PBEsol": 3.06, "RPBE": 3.13, "optB86b-vdW": 3.04}, "agreement": "r²SCAN, PBEsol, RPBE and optB86b-vdW put the migration barrier from 2.23 to 2.26 eV, a spread of 1% of r²SCAN's value."}, "rates": {"about": "Each is log₁₀ of a rate in s⁻¹, as ν exp(−E/kT) with that functional's energy. ν is 8.9 THz, the frequency in a sine-shaped well of the limiting hop's r²SCAN height, length and mass. That leaves out the entropy and the number of equivalent hops, which can add two or more decades, and an error of 0.1 eV is 0.75 decades at 400 °C.", "one interstitial's passages over the highest saddle": {"100 °C": {"r²SCAN": -17.6, "PBEsol": -17.2, "RPBE": -17.5, "optB86b-vdW": -17.3}, "400 °C": {"r²SCAN": -4.0, "PBEsol": -3.7, "RPBE": -3.9, "optB86b-vdW": -3.8}, "800 °C": {"r²SCAN": 2.3, "PBEsol": 2.5, "RPBE": 2.4, "optB86b-vdW": 2.4}}}, "the lowest form, in r²SCAN": {"form": "The guest lies off the sites, 2.17 Å from the nearest.", "guest's nearest atoms' distances, Å": {"Ta": [2.39, 2.39, 2.39, 2.39, 2.39, 2.39], "C": [2.39, 2.39]}, "guest's Bader charge, e": 0.12, "guest's Bader volume, Å³": 11.0, "guest's moment, μB": 0.0, "relaxation volume, Å³": 19.1, "atoms around the guest (x y z from it, Å)": "Ta -1.72 -0.99 -1.33; Ta 1.72 0.99 1.33; Ta 0.00 1.98 -1.33; Ta 1.72 -0.99 -1.33; Ta -1.72 0.99 1.33; Ta 0.00 -1.98 1.33; C 0.00 0.00 2.39; C 0.00 0.00 -2.39"}, "the highest saddle, in r²SCAN": {"on a hop in which": "the guest moves 1.7 Å", "guest's nearest atoms' distances, Å": {"Ta": [2.02, 2.28, 2.35], "C": [2.22]}, "guest's Bader charge, e": 0.25, "guest's Bader volume, Å³": 11.4, "guest's moment, μB": 0.0, "relaxation volume, Å³": 19.7, "atoms around the guest (x y z from it, Å)": "Ta 1.76 0.31 -0.95; C -0.34 1.01 -1.95; Ta -0.44 -0.94 2.03; Ta -2.21 0.12 -0.78; Ta -0.43 -2.64 -0.70; Ta 1.21 1.89 1.72; C 1.24 -1.64 -1.96; Ta -0.33 2.78 -0.76; Ta -1.85 1.86 1.69; C -0.34 0.99 3.04; C -1.94 -1.69 -2.00; Ta -0.33 -0.76 -3.16; Ta 2.74 -0.80 1.71"}, "path": {"about": "Energies here are r²SCAN's with the quicker settings, over form A, which is the lowest with the final ones. These hops can be repeated without end, and each round advances the guest by 3.11 Å along [1 1 0] on average.", "forms": {"A": {"energy, eV": 0.0, "form": "The guest lies off the sites, 2.17 Å from the nearest."}, "B": {"energy, eV": 1.73, "form": "The guest lies off the sites, 1.21 Å from the nearest. Empty or shared site: Ta (1.2 Å from the guest). An atom of Ta (2.0 Å from the guest) lies off the sites, 1.96 Å from an atom of C."}}, "hops": [{"from": "A", "to": "B", "in which": "the guest moves 1.7 Å", "top, eV": 2.25}, {"from": "B", "to": "A", "in which": "the guest moves 1.7 Å", "top, eV": 2.25}]}, "notes_on_the_results": {"doubts": ["With the quicker settings r²SCAN also found a structure 0.26 eV under the lowest interstitial, in which the defect has come apart or disordered the host. It isn't counted."]}, "run_times": ["r²SCAN relaxation of the perfect supercell, in our DFT code (108 atoms): 64 s on 16 vCPUs (AMD EPYC).", "r²SCAN single points at the full cutoff, on the fine mesh with a search for lower electronic states, and on the coarse mesh, in our DFT code, 5 runs (108 to 109 atoms): 641 to 1,729 s each on 16 vCPUs (AMD EPYC, Intel Xeon).", "single points in PBEsol, RPBE, optB86b-vdW, in our DFT code, 2 runs (108 to 109 atoms): 114 to 1,919 s each on 8 vCPUs (AMD EPYC, Intel Xeon).", "relaxations of a reference crystal or molecule in each functional, in our DFT code, 8 runs (1 to 8 atoms): 4 to 23 s each on 8 vCPUs (AMD EPYC).", "a search for forms and paths with the learned potential PET-OMat-S 1.0, which only proposes structures (109 atoms): 1,312 s on 8 vCPUs (Intel Xeon).", "a stretch of the search for the lowest path, which is many r²SCAN relaxations and elastic bands, in our DFT code, 7 runs (109 atoms): 3 to 3,778 s each on 16 vCPUs (AMD EPYC, Intel Xeon).", "single points in HSE06, in our DFT code (109 atoms): 42 s on one H100."]}